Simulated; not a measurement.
{"series": "Diffusion of Ga along grain boundaries of Ir (fcc)", "what_changes": "the boundary", "about": "These values are gathered from the members' own records, and the series may have further members that aren't given here. A pair of members is compared in the methods that have both. The methods disagree on it if two put it in opposite orders, each by more than any stated margin, and it's otherwise too close to tell if one is within that margin. Signs are counted likewise. A percentage is null where the mean size is within the margin. Agreement between methods doesn't show that they're right.", "quantities": [{"quantity": "activation energy in the easiest direction, in eV", "methods_and_checks": ["r²SCAN forms and saddles in the DFT code, from a learned potential's search, with the other methods as single points on those structures, scaled to their own lattices. They're at 0 K, with one defect in a small periodic cell. Each activation energy counts from the lowest state in its own cell, so a boundary that binds the mover can have a higher one than the crystal and still carry more. H, B, C, N and O were made to travel only as interstitials. This sort missed its lab check, of activation energies in metals. Differences between guests in one metal were off by 0.41 eV, or 148% of their measured size. Differences between metals' self-diffusion were off by 0.50 eV, or 54% of their measured size. Most guests' measurements are of the triple product, which includes segregation, and were compared with the route's top over the guest in the perfect crystal. The median of three of our higher-energy boundaries stood for a polycrystal. Each was taken in its easiest direction, though a real polycrystal needs the harder ones too."], "members": [{"member": "Σ11 (113)[1-10] symmetric tilt boundary", "r²SCAN": 2.65, "PBEsol": 2.85, "RPBE": 2.45}, {"member": "Σ5 (210)[001] symmetric tilt boundary", "r²SCAN": 2.59, "PBEsol": 2.69, "RPBE": 2.43}, {"member": "Σ5 (310)[001] symmetric tilt boundary", "r²SCAN": 2.17, "PBEsol": 2.21, "RPBE": 1.96}], "agreement": {"margin": 0.05, "all methods": {"on_each_member's_sign": {"agree": 3, "disagree": 0}, "on_each_pair's_order": {"agree": 2, "disagree": 0, "too_close_to_tell": 1}}, "PBEsol against r²SCAN": {"on_each_member's_sign": {"agree": 3, "disagree": 0}, "on_each_pair's_order": {"agree": 3, "disagree": 0}, "mean_difference": 0.113, "mean_absolute_difference_as_percent_of_the_mean_size": 4.6, "mean_absolute_difference_in_changes_between_members_as_percent_of_their_mean_size": 33.3}, "RPBE against r²SCAN": {"on_each_member's_sign": {"agree": 3, "disagree": 0}, "on_each_pair's_order": {"agree": 2, "disagree": 0, "too_close_to_tell": 1}, "mean_difference": -0.19, "mean_absolute_difference_as_percent_of_the_mean_size": 7.7, "mean_absolute_difference_in_changes_between_members_as_percent_of_their_mean_size": 10.4}}}, {"quantity": "segregation energy of the lowest state, in eV (negative where it's bound)", "methods_and_checks": ["r²SCAN forms and saddles in the DFT code, from a learned potential's search, with the other methods as single points on those structures, scaled to their own lattices. They're at 0 K, with one defect in a small periodic cell. Each activation energy counts from the lowest state in its own cell, so a boundary that binds the mover can have a higher one than the crystal and still carry more. H, B, C, N and O were made to travel only as interstitials. This sort missed its lab check, of activation energies in metals. Differences between guests in one metal were off by 0.41 eV, or 148% of their measured size. Differences between metals' self-diffusion were off by 0.50 eV, or 54% of their measured size. Most guests' measurements are of the triple product, which includes segregation, and were compared with the route's top over the guest in the perfect crystal. The median of three of our higher-energy boundaries stood for a polycrystal. Each was taken in its easiest direction, though a real polycrystal needs the harder ones too."], "members": [{"member": "Σ11 (113)[1-10] symmetric tilt boundary", "r²SCAN": -0.34, "PBEsol": -0.36, "RPBE": -0.32}, {"member": "Σ5 (210)[001] symmetric tilt boundary", "r²SCAN": -0.7, "PBEsol": -0.75, "RPBE": -0.66}, {"member": "Σ5 (310)[001] symmetric tilt boundary", "r²SCAN": -0.43, "PBEsol": -0.47, "RPBE": -0.4}], "agreement": {"margin": 0.05, "all methods": {"on_each_member's_sign": {"agree": 3, "disagree": 0}, "on_each_pair's_order": {"agree": 3, "disagree": 0}}, "PBEsol against r²SCAN": {"on_each_member's_sign": {"agree": 3, "disagree": 0}, "on_each_pair's_order": {"agree": 3, "disagree": 0}, "mean_difference": -0.0367, "mean_absolute_difference_as_percent_of_the_mean_size": 7.5, "mean_absolute_difference_in_changes_between_members_as_percent_of_their_mean_size": 8.3}, "RPBE against r²SCAN": {"on_each_member's_sign": {"agree": 3, "disagree": 0}, "on_each_pair's_order": {"agree": 3, "disagree": 0}, "mean_difference": 0.03, "mean_absolute_difference_as_percent_of_the_mean_size": 6.1, "mean_absolute_difference_in_changes_between_members_as_percent_of_their_mean_size": 5.6}}}, {"quantity": "activation energy in the easiest direction less the perfect crystal's, in eV", "methods_and_checks": ["r²SCAN forms and saddles in the DFT code, from a learned potential's search, with the other methods as single points on those structures, scaled to their own lattices. They're at 0 K, with one defect in a small periodic cell. Each activation energy counts from the lowest state in its own cell, so a boundary that binds the mover can have a higher one than the crystal and still carry more. H, B, C, N and O were made to travel only as interstitials. This sort missed its lab check, of activation energies in metals. Differences between guests in one metal were off by 0.41 eV, or 148% of their measured size. Differences between metals' self-diffusion were off by 0.50 eV, or 54% of their measured size. Most guests' measurements are of the triple product, which includes segregation, and were compared with the route's top over the guest in the perfect crystal. The median of three of our higher-energy boundaries stood for a polycrystal. Each was taken in its easiest direction, though a real polycrystal needs the harder ones too."], "members": [{"member": "Σ11 (113)[1-10] symmetric tilt boundary", "r²SCAN": -1.3, "PBEsol": -1.44, "RPBE": -1.28}, {"member": "Σ5 (210)[001] symmetric tilt boundary", "r²SCAN": -1.36, "PBEsol": -1.6, "RPBE": -1.3}, {"member": "Σ5 (310)[001] symmetric tilt boundary", "r²SCAN": -1.78, "PBEsol": -2.09, "RPBE": -1.77}], "agreement": {"margin": 0.05, "all methods": {"on_each_member's_sign": {"agree": 3, "disagree": 0}, "on_each_pair's_order": {"agree": 2, "disagree": 0, "too_close_to_tell": 1}}, "PBEsol against r²SCAN": {"on_each_member's_sign": {"agree": 3, "disagree": 0}, "on_each_pair's_order": {"agree": 3, "disagree": 0}, "mean_difference": -0.23, "mean_absolute_difference_as_percent_of_the_mean_size": 15.5, "mean_absolute_difference_in_changes_between_members_as_percent_of_their_mean_size": 35.4}, "RPBE against r²SCAN": {"on_each_member's_sign": {"agree": 3, "disagree": 0}, "on_each_pair's_order": {"agree": 2, "disagree": 0, "too_close_to_tell": 1}, "mean_difference": 0.03, "mean_absolute_difference_as_percent_of_the_mean_size": 2.0, "mean_absolute_difference_in_changes_between_members_as_percent_of_their_mean_size": 10.4}}}, {"quantity": "activation energy of that mover's dilute flux in the easiest direction less the perfect crystal's, in eV (with the segregation energy counted)", "methods_and_checks": ["r²SCAN forms and saddles in the DFT code, from a learned potential's search, with the other methods as single points on those structures, scaled to their own lattices. They're at 0 K, with one defect in a small periodic cell. Each activation energy counts from the lowest state in its own cell, so a boundary that binds the mover can have a higher one than the crystal and still carry more. H, B, C, N and O were made to travel only as interstitials. This sort missed its lab check, of activation energies in metals. Differences between guests in one metal were off by 0.41 eV, or 148% of their measured size. Differences between metals' self-diffusion were off by 0.50 eV, or 54% of their measured size. Most guests' measurements are of the triple product, which includes segregation, and were compared with the route's top over the guest in the perfect crystal. The median of three of our higher-energy boundaries stood for a polycrystal. Each was taken in its easiest direction, though a real polycrystal needs the harder ones too."], "members": [{"member": "Σ11 (113)[1-10] symmetric tilt boundary", "r²SCAN": -1.65, "PBEsol": -1.8, "RPBE": -1.6}, {"member": "Σ5 (210)[001] symmetric tilt boundary", "r²SCAN": -2.06, "PBEsol": -2.35, "RPBE": -1.95}, {"member": "Σ5 (310)[001] symmetric tilt boundary", "r²SCAN": -2.21, "PBEsol": -2.55, "RPBE": -2.17}], "agreement": {"margin": 0.05, "all methods": {"on_each_member's_sign": {"agree": 3, "disagree": 0}, "on_each_pair's_order": {"agree": 3, "disagree": 0}}, "PBEsol against r²SCAN": {"on_each_member's_sign": {"agree": 3, "disagree": 0}, "on_each_pair's_order": {"agree": 3, "disagree": 0}, "mean_difference": -0.26, "mean_absolute_difference_as_percent_of_the_mean_size": 13.2, "mean_absolute_difference_in_changes_between_members_as_percent_of_their_mean_size": 33.9}, "RPBE against r²SCAN": {"on_each_member's_sign": {"agree": 3, "disagree": 0}, "on_each_pair's_order": {"agree": 3, "disagree": 0}, "mean_difference": 0.0667, "mean_absolute_difference_as_percent_of_the_mean_size": 3.4, "mean_absolute_difference_in_changes_between_members_as_percent_of_their_mean_size": 12.5}}}]}